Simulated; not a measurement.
{"material": "C2/m Sc₂Si₂O₇(010) on Pm-3m Ca₃SnO(100)", "family": "junctions of semiconductors and insulators", "design": {"substrate": "Ca3SnO", "film": "Sc2Si2O7", "fit": 1}, "method": "One abrupt interface between two stoichiometric slabs in vacuum, at 0 K, with the film strained to the substrate. Indices are on the axes of each space group's standard setting. Each crystal was relaxed beforehand in r²SCAN+rVV10 in VASP. The learned potential PET-MAD ranked its faces and endings, and with D3 chose the arrangement, and but for magnetic metals and some other magnets set the film's thinning and inner displacements and each slab's far face, which DFT holds as they are. r²SCAN+rVV10 in our DFT code (PAW, 480 eV, dipole correction) relaxed up to 6 Å on each side of the interface, and the same atoms of each slab alone, for up to three pairs of endings. The values are those of the pair with the highest work of separation less the cost of its two cuts, which is the potential's less what the bare slabs gain in DFT. Band edges are those of the unstrained bulk crystals in HSE06, plus any spin–orbit shift from r²SCAN in VASP, lined up by the atoms' potentials in each slab's middle, and followed to the interface along any field there.", "check_against_measurements": {"summary": "The valence offsets were compared with published measurements on 103 pairs, whatever face was measured, and the conduction offsets on 40, many of them derived from measured gaps. They were 0.91 and 0.93 eV off (root mean square). Half of the valence offsets were within 0.38 eV, but 19 missed by over 1 eV, and the worst by 3.9 eV. Sorted afterwards, those with a face that is said to be made neutral by a partly filled plane, or with a warning of a field, did no better than predicting no change, and those with a gap of over 6 eV were about 1.2 eV off. The work and the dipole are unchecked. About a fifth of the library was added after this comparison: most of its magnets, ordered alloys and semimetals, every crystal of over 24 atoms, and those with Pr, Nd or a noble gas.", "properties": {"valence offset": {"bar": "missed, with a mean error in a change of 0.92 eV, against a bar of 0.35 and 1.76 for predicting no change", "least_change_taken_as_resolved": "0.95 eV"}, "conduction offset": {"bar": "missed, with a mean error in a change of 0.70 eV, against a bar of 0.35 and 1.42 for predicting no change", "least_change_taken_as_resolved": "0.95 eV"}}}, "warnings": ["Nothing tests how far the two crystals would react in time, or whether this interface could be grown. Other faces, endings or oxygen contents can give very different values."], "caution": "Some of these results are doubtful; see the notes after them.", "substrate": {"formula": "Ca3SnO", "space_group": "Pm-3m", "lattice_lengths_A": [4.809, 4.809, 4.809], "face": "(100)", "cells_in_the_ending": 2, "outer_planes_before_relaxing": "Ca₂O, Ca₂Sn₂ at 2.4 Å", "on_the_relaxed_bare_face": "each element's outermost atom lies at a depth of 0.0 Å for O, 0.0 Å for Ca and 2.1 Å for Sn", "hse06_gap_eV": 0.24, "r2scan_rvv10_gap_without_spin_orbit_coupling_eV": 0.12, "spin_orbit_coupling_included": true, "bare_ionisation_energy_eV": 1.56, "bare_electron_affinity_eV": 1.32}, "film": {"formula": "Sc2Si2O7", "space_group": "C2/m", "lattice_lengths_A": [6.513, 8.496, 4.681], "face": "(010)", "cells_in_the_ending": 1, "outer_planes_before_relaxing": "ScO₂, Si₂O₃ at 1.6 Å, ScO₂ at 3.1 Å", "on_the_relaxed_bare_face": "each element's outermost atom lies at a depth of 0.0 Å for O, 0.1 Å for Sc and 1.3 Å for Si", "note": "The lattice lengths are the unstrained crystal's, and the bare levels the strained film's.", "hse06_gap_eV": 6.39, "r2scan_rvv10_gap_without_spin_orbit_coupling_eV": 4.94, "spin_orbit_coupling_included": false, "bare_ionisation_energy_eV": 7.32, "bare_electron_affinity_eV": 0.93}, "fit": "3 cells of Sc₂Si₂O₇(010) on 4 of Ca₃SnO(100), with [001] along [001], in 92.5 Å² and 265 atoms; the film is strained by +3.2% and +0.5% in the plane and −1.4% along its normal", "values": {"valence_offset_eV": -5.64, "conduction_offset_eV": 0.51, "work_of_separation_J_per_m2": 1.57, "shortest_distance_across_A": 1.96, "interface_dipole_eV": 0.12, "alignment": "straddling (type I), with the lower conduction edge in Ca₃SnO and the higher valence edge in Ca₃SnO"}, "standard_errors": {}, "definitions": {"valence_offset_eV": "The film's valence edge less the substrate's.", "conduction_offset_eV": "The film's conduction edge less the substrate's.", "work_of_separation_J_per_m2": "The energy to part the interface into two relaxed slabs, with the film still strained.", "shortest_distance_across_A": "The shortest distance between an atom of the substrate and one of the film.", "interface_dipole_eV": "How far joining raises the film's levels against the substrate's, from where a common vacuum level puts them."}, "search": ["the learned potential PET-MAD, with D3's dispersion, relaxed 32 placings, and has a work of separation of 1.65 J/m² for this one", "Ca₃SnO(100) is made neutral by a partly filled outer plane, and ends, before relaxing and in 2 cells of its face, in Ca₂O, Ca₂Sn₂ at 2.4 Å", "Sc₂Si₂O₇ ends, before relaxing and in one cell of its face, in ScO₂, Si₂O₃ at 1.6 Å, ScO₂ at 3.1 Å"], "other_endings": [], "bonding": "shortest distance across 1.96 Å (Sc–O, the film's atom first); contacts within 1.17 times their covalent radii and 0.7 Å of both atoms' shortest: Sc–O 2.2 per nm² at 1.96 Å, O–Ca 7.6 per nm² at 2.22–2.66 Å", "structure": {"cell_A": [[0.0, 4.809, 0.0], [-19.235, 0.0, 0.0], [0.0, 0.0, 60.48]], "symbols": "Ca Ca O Ca Sn Ca Sn Ca Ca O Ca Ca O Ca Sn Ca Sn Ca Ca O Ca Ca O Ca Sn Ca Sn Ca Ca O Ca Ca O Ca Sn Ca Sn Ca Ca O Ca Ca O Ca Sn Ca Sn Ca Ca O Ca Ca O Ca Sn Ca Sn Ca Ca O Ca Ca O Ca Sn Ca Sn Ca Ca O Ca Ca O Ca Sn Ca Sn Ca Ca O Ca Ca O Ca Sn Ca Sn Ca Ca O Ca Ca O Ca Sn Ca Sn Ca Ca O Sc O O Si Si O O O O O Sc Sc O O Si Si O O O O O Sc Sc O O Si Si O O O O O Sc Sc O O Si Si O O O O O Sc Sc O O Si Si O O O O O Sc Sc O O Si Si O O O O O Sc Sc O O Si Si O O O O O Sc Sc O O Si Si O O O O O Sc Sc O O Si Si O O O O O Sc Sc O O Si Si O O O O O Sc Sc O O Si Si O O O O O Sc Sc O O Si Si O O O O O Sc Sc O O Si Si O O O O O Sc Sc O O Si Si O O O O O Sc Sc O O Si Si O O O O O Sc", "substrate_atoms": 100, "positions_from_the_learned_potential_A": [[-0.24, 2.4, 7.76], [-2.87, 4.8, 7.72], [-2.35, 2.41, 7.71], [-2.69, 2.4, 9.99], [-0.01, 0.0, 9.83], [-6.95, 2.4, 9.94], [-4.83, 4.81, 10.17], [-0.01, 2.41, 12.27], [-2.39, 0.0, 12.4], [-2.39, 2.4, 12.42], [-4.81, 2.41, 12.48], [-7.23, 0.0, 12.36], [-7.23, 2.4, 12.35], [-2.4, 2.4, 14.78], [0.0, 0.0, 14.78], [-7.21, 2.4, 14.78], [-4.81, 0.0, 14.78], [0.0, 2.4, 17.19], [-2.4, 0.0, 17.19], [-2.4, 2.4, 17.19], [-4.81, 2.4, 17.19], [-7.21, 0.0, 17.19], [-7.21, 2.4, 17.19], [-2.4, 2.4, 19.59], [0.0, 0.0, 19.59], [-7.21, 2.4, 19.59], [-4.81, 0.0, 19.59], [0.0, 2.4, 22.0], [-2.4, 0.0, 22.0], [-2.4, 2.4, 22.0], [-4.81, 2.4, 22.0], [-7.21, 0.0, 22.0], [-7.21, 2.4, 22.0], [-2.4, 2.4, 24.4], [0.0, 0.0, 24.4], [-7.21, 2.4, 24.4], [-4.81, 0.0, 24.4], [-19.22, 2.4, 26.61], [-2.44, 4.79, 26.73], [-2.4, 2.38, 26.74], [-4.81, 2.34, 26.9], [-7.2, 4.81, 26.89], [-7.24, 2.4, 26.86], [-2.07, 2.42, 29.09], [-0.03, 0.01, 28.76], [-7.33, 2.47, 29.39], [-4.68, 4.57, 29.16], [-4.7, 1.95, 31.14], [-8.45, 4.26, 31.99], [-6.62, 2.98, 31.69], [-9.86, 2.4, 7.76], [-12.49, 4.8, 7.72], [-11.96, 2.41, 7.71], [-12.3, 2.4, 9.99], [-9.63, 0.0, 9.83], [-16.57, 2.4, 9.94], [-14.44, 4.81, 10.17], [-9.62, 2.41, 12.27], [-12.01, 0.0, 12.4], [-12.01, 2.4, 12.42], [-14.43, 2.41, 12.48], [-16.85, 0.0, 12.36], [-16.85, 2.4, 12.35], [-12.02, 2.4, 14.78], [-9.62, 0.0, 14.78], [-16.83, 2.4, 14.78], [-14.43, 0.0, 14.78], [-9.62, 2.4, 17.19], [-12.02, 0.0, 17.19], [-12.02, 2.4, 17.19], [-14.43, 2.4, 17.19], [-16.83, 0.0, 17.19], [-16.83, 2.4, 17.19], [-12.02, 2.4, 19.59], [-9.62, 0.0, 19.59], [-16.83, 2.4, 19.59], [-14.43, 0.0, 19.59], [-9.62, 2.4, 22.0], [-12.02, 0.0, 22.0], [-12.02, 2.4, 22.0], [-14.43, 2.4, 22.0], [-16.83, 0.0, 22.0], [-16.83, 2.4, 22.0], [-12.02, 2.4, 24.4], [-9.62, 0.0, 24.4], [-16.83, 2.4, 24.4], [-14.43, 0.0, 24.4], [-9.64, 2.42, 26.87], [-12.06, 0.03, 26.94], [-12.06, 2.43, 26.95], [-14.43, 2.42, 26.97], [-16.77, 0.0, 26.77], [-16.78, 2.4, 26.76], [-11.96, 2.48, 29.41], [-9.69, 0.11, 29.25], [-17.1, 2.4, 29.16], [-14.51, 4.76, 29.57], [-15.16, 2.13, 31.93], [-17.84, 4.74, 31.39], [-17.45, 2.49, 31.51], [-18.19, 2.22, 52.7], [-0.37, 3.7, 52.77], [-16.78, 0.73, 52.77], [-16.38, 4.64, 51.49], [-0.76, 4.6, 51.49], [-2.16, 0.61, 51.65], [-17.41, 3.35, 51.28], [-18.97, 1.08, 51.28], [-16.43, 0.75, 50.12], [-0.72, 3.68, 50.12], [-18.19, 2.21, 49.71], [-2.16, 3.02, 48.8], [-16.68, 2.85, 48.49], [-0.47, 1.58, 48.49], [-0.38, 0.6, 47.18], [-16.77, 3.83, 47.18], [-18.19, 4.62, 47.18], [-1.47, 4.19, 47.18], [-15.68, 0.24, 47.18], [-0.47, 1.56, 45.86], [-16.68, 2.87, 45.86], [-2.16, 3.02, 45.59], [-18.19, 2.22, 44.59], [-0.65, 3.67, 44.32], [-16.5, 0.76, 44.32], [-16.41, 4.61, 43.0], [-0.74, 4.63, 43.0], [-2.16, 0.62, 43.0], [-17.5, 3.39, 42.99], [-18.88, 1.04, 42.99], [-16.49, 0.76, 41.67], [-0.65, 3.68, 41.67], [-18.19, 2.21, 41.4], [-2.16, 3.02, 40.4], [-16.68, 2.87, 40.13], [-0.47, 1.56, 40.13], [-0.38, 0.6, 38.81], [-16.77, 3.83, 38.81], [-18.19, 4.62, 38.81], [-1.47, 4.19, 38.81], [-15.68, 0.24, 38.81], [-0.48, 1.57, 37.49], [-16.67, 2.86, 37.48], [-2.19, 3.02, 37.22], [-18.23, 2.26, 36.32], [-0.75, 3.67, 35.81], [-16.31, 0.72, 35.88], [-16.32, 4.59, 34.57], [-0.76, 4.7, 34.53], [-2.17, 0.68, 34.37], [-17.43, 3.38, 34.74], [-18.93, 1.11, 34.75], [-16.61, 0.67, 33.24], [-0.3, 3.98, 33.13], [-18.29, 2.36, 33.28], [-11.78, 0.61, 52.7], [-13.19, 2.1, 52.77], [-10.37, 3.94, 52.77], [-9.97, 3.04, 51.49], [-13.59, 2.99, 51.49], [-14.98, 3.82, 51.65], [-11.0, 1.74, 51.28], [-12.56, 4.29, 51.28], [-10.02, 3.96, 50.12], [-13.54, 2.07, 50.12], [-11.78, 0.61, 49.71], [-14.99, 1.41, 48.8], [-10.27, 1.25, 48.49], [-13.29, 4.78, 48.49], [-13.2, 3.81, 47.18], [-10.36, 2.23, 47.18], [-11.78, 3.02, 47.18], [-14.29, 2.59, 47.18], [-9.26, 3.44, 47.18], [-13.29, 4.76, 45.86], [-10.27, 1.27, 45.86], [-14.98, 1.41, 45.59], [-11.78, 0.61, 44.59], [-13.48, 2.07, 44.32], [-10.08, 3.96, 44.32], [-10.0, 3.01, 43.0], [-13.56, 3.03, 43.0], [-14.98, 3.82, 43.0], [-11.09, 1.79, 42.99], [-12.47, 4.25, 42.99], [-10.08, 3.96, 41.67], [-13.48, 2.07, 41.67], [-11.78, 0.61, 41.4], [-14.98, 1.41, 40.4], [-10.27, 1.27, 40.13], [-13.29, 4.76, 40.13], [-13.2, 3.81, 38.81], [-10.36, 2.23, 38.81], [-11.78, 3.02, 38.81], [-14.29, 2.59, 38.81], [-9.26, 3.44, 38.81], [-13.28, 4.75, 37.46], [-10.28, 1.28, 37.46], [-14.96, 1.41, 37.24], [-11.77, 0.59, 36.25], [-13.47, 2.05, 35.87], [-10.13, 3.94, 35.91], [-10.04, 3.01, 34.57], [-13.54, 2.95, 34.52], [-15.0, 3.64, 34.27], [-11.05, 1.71, 34.58], [-12.57, 4.27, 34.59], [-10.29, 3.94, 33.25], [-13.26, 2.06, 33.17], [-11.82, 0.55, 33.09], [-5.37, 3.82, 52.7], [-6.78, 0.5, 52.77], [-3.96, 2.33, 52.77], [-3.56, 1.44, 51.49], [-7.18, 1.39, 51.49], [-8.57, 2.21, 51.65], [-4.59, 0.14, 51.28], [-6.15, 2.69, 51.28], [-3.6, 2.36, 50.12], [-7.13, 0.47, 50.12], [-5.37, 3.82, 49.71], [-8.57, 4.62, 48.8], [-3.86, 4.46, 48.49], [-6.88, 3.18, 48.49], [-6.79, 2.2, 47.18], [-3.94, 0.62, 47.18], [-5.37, 1.42, 47.18], [-7.88, 0.99, 47.18], [-2.85, 1.84, 47.18], [-6.88, 3.16, 45.86], [-3.86, 4.48, 45.86], [-8.57, 4.62, 45.59], [-5.37, 3.82, 44.59], [-7.06, 0.47, 44.32], [-3.67, 2.36, 44.32], [-3.58, 1.4, 43.0], [-7.15, 1.43, 43.0], [-8.57, 2.22, 43.0], [-4.68, 0.18, 42.99], [-6.06, 2.64, 42.99], [-3.67, 2.36, 41.67], [-7.06, 0.47, 41.67], [-5.37, 3.82, 41.4], [-8.57, 4.62, 40.4], [-3.86, 4.47, 40.13], [-6.88, 3.16, 40.13], [-6.79, 2.2, 38.81], [-3.94, 0.62, 38.81], [-5.37, 1.42, 38.81], [-7.88, 0.99, 38.81], [-2.85, 1.84, 38.81], [-6.88, 3.18, 37.48], [-3.84, 4.48, 37.48], [-8.58, 4.61, 37.25], [-5.35, 3.84, 36.27], [-7.18, 0.5, 35.94], [-3.64, 2.39, 35.86], [-3.62, 1.43, 34.53], [-7.21, 1.44, 34.62], [-8.6, 2.29, 34.42], [-4.66, 0.18, 34.67], [-6.14, 2.67, 34.75], [-3.97, 2.3, 33.19], [-7.01, 0.5, 33.32], [-5.57, 3.8, 33.18]], "relaxed_positions_A": [[-0.24, 2.4, 7.76], [-2.87, 4.8, 7.72], [-2.35, 2.41, 7.71], [-2.69, 2.4, 9.99], [-0.01, 0.0, 9.83], [-6.95, 2.4, 9.94], [-4.83, 4.81, 10.17], [-0.01, 2.41, 12.27], [-2.39, 0.0, 12.4], [-2.39, 2.4, 12.42], [-4.81, 2.41, 12.48], [-7.23, 0.0, 12.36], [-7.23, 2.4, 12.35], [-2.4, 2.4, 14.78], [0.0, 0.0, 14.78], [-7.21, 2.4, 14.78], [-4.81, 0.0, 14.78], [0.0, 2.4, 17.19], [-2.4, 0.0, 17.19], [-2.4, 2.4, 17.19], [-4.81, 2.4, 17.19], [-7.21, 0.0, 17.19], [-7.21, 2.4, 17.19], [-2.4, 2.4, 19.59], [0.0, 0.0, 19.59], [-7.21, 2.4, 19.59], [-4.81, 0.0, 19.59], [0.0, 2.4, 22.0], [-2.4, 0.0, 22.0], [-2.4, 2.4, 22.0], [-4.81, 2.4, 22.0], [-7.21, 0.0, 22.0], [-7.21, 2.4, 22.0], [-2.4, 2.4, 24.4], [0.0, 0.0, 24.4], [-7.21, 2.4, 24.4], [-4.81, 0.0, 24.4], [-19.22, 2.41, 26.6], [-2.42, 4.81, 26.71], [-2.38, 2.4, 26.72], [-4.8, 2.35, 26.86], [-7.21, 4.8, 26.87], [-7.24, 2.4, 26.86], [-2.05, 2.46, 29.06], [-0.03, 0.04, 28.77], [-7.3, 2.42, 29.36], [-4.68, 4.58, 29.11], [-4.61, 1.97, 31.09], [-8.47, 4.16, 31.95], [-6.58, 2.93, 31.68], [-9.86, 2.4, 7.76], [-12.49, 4.8, 7.72], [-11.96, 2.41, 7.71], [-12.3, 2.4, 9.99], [-9.63, 0.0, 9.83], [-16.57, 2.4, 9.94], [-14.44, 4.81, 10.17], [-9.62, 2.41, 12.27], [-12.01, 0.0, 12.4], [-12.01, 2.4, 12.42], [-14.43, 2.41, 12.48], [-16.85, 0.0, 12.36], [-16.85, 2.4, 12.35], [-12.02, 2.4, 14.78], [-9.62, 0.0, 14.78], [-16.83, 2.4, 14.78], [-14.43, 0.0, 14.78], [-9.62, 2.4, 17.19], [-12.02, 0.0, 17.19], [-12.02, 2.4, 17.19], [-14.43, 2.4, 17.19], [-16.83, 0.0, 17.19], [-16.83, 2.4, 17.19], [-12.02, 2.4, 19.59], [-9.62, 0.0, 19.59], [-16.83, 2.4, 19.59], [-14.43, 0.0, 19.59], [-9.62, 2.4, 22.0], [-12.02, 0.0, 22.0], [-12.02, 2.4, 22.0], [-14.43, 2.4, 22.0], [-16.83, 0.0, 22.0], [-16.83, 2.4, 22.0], [-12.02, 2.4, 24.4], [-9.62, 0.0, 24.4], [-16.83, 2.4, 24.4], [-14.43, 0.0, 24.4], [-9.64, 2.42, 26.84], [-12.05, 0.02, 26.88], [-12.06, 2.43, 26.9], [-14.43, 2.42, 26.92], [-16.8, 0.01, 26.76], [-16.78, 2.42, 26.76], [-11.98, 2.47, 29.39], [-9.72, 0.11, 29.22], [-17.1, 2.41, 29.13], [-14.51, 4.77, 29.54], [-15.11, 2.13, 31.87], [-17.75, 4.74, 31.33], [-17.39, 2.5, 31.5], [-18.21, 2.21, 52.69], [-0.38, 3.7, 52.77], [-16.8, 0.73, 52.76], [-16.4, 4.64, 51.48], [-0.78, 4.59, 51.48], [-2.18, 0.61, 51.64], [-17.43, 3.34, 51.27], [-18.98, 1.08, 51.27], [-16.44, 0.75, 50.11], [-0.74, 3.67, 50.11], [-18.21, 2.21, 49.7], [-2.18, 3.01, 48.79], [-16.69, 2.85, 48.48], [-0.49, 1.57, 48.48], [-0.39, 0.6, 47.17], [-16.78, 3.83, 47.17], [-18.2, 4.62, 47.17], [-1.48, 4.19, 47.17], [-15.69, 0.23, 47.17], [-0.48, 1.55, 45.85], [-16.7, 2.87, 45.85], [-2.18, 3.01, 45.58], [-18.2, 2.21, 44.58], [-0.67, 3.67, 44.31], [-16.51, 0.75, 44.31], [-16.42, 4.6, 42.99], [-0.75, 4.63, 42.99], [-2.18, 0.61, 42.99], [-17.51, 3.38, 42.99], [-18.9, 1.04, 42.99], [-16.51, 0.75, 41.66], [-0.67, 3.67, 41.66], [-18.21, 2.21, 41.39], [-2.18, 3.01, 40.4], [-16.7, 2.87, 40.12], [-0.48, 1.55, 40.12], [-0.39, 0.6, 38.8], [-16.78, 3.83, 38.8], [-18.2, 4.62, 38.8], [-1.48, 4.19, 38.8], [-15.69, 0.23, 38.8], [-0.5, 1.58, 37.49], [-16.69, 2.85, 37.49], [-2.2, 3.02, 37.17], [-18.24, 2.27, 36.28], [-0.74, 3.67, 35.82], [-16.33, 0.71, 35.89], [-16.34, 4.58, 34.56], [-0.76, 4.68, 34.52], [-2.18, 0.65, 34.39], [-17.43, 3.37, 34.73], [-18.93, 1.1, 34.76], [-16.63, 0.68, 33.24], [-0.29, 3.95, 33.14], [-18.28, 2.33, 33.23], [-11.79, 0.61, 52.69], [-13.2, 2.1, 52.77], [-10.38, 3.93, 52.76], [-9.98, 3.03, 51.48], [-13.6, 2.99, 51.48], [-15.0, 3.81, 51.64], [-11.01, 1.74, 51.27], [-12.57, 4.29, 51.27], [-10.03, 3.95, 50.11], [-13.56, 2.07, 50.11], [-11.79, 0.61, 49.7], [-15.0, 1.41, 48.79], [-10.28, 1.25, 48.48], [-13.31, 4.78, 48.48], [-13.22, 3.8, 47.17], [-10.37, 2.22, 47.17], [-11.79, 3.01, 47.17], [-14.31, 2.58, 47.17], [-9.28, 3.44, 47.17], [-13.3, 4.76, 45.85], [-10.28, 1.27, 45.85], [-15.0, 1.41, 45.58], [-11.79, 0.61, 44.58], [-13.49, 2.07, 44.31], [-10.1, 3.96, 44.31], [-10.01, 3.0, 42.99], [-13.58, 3.02, 42.99], [-15.0, 3.82, 42.99], [-11.1, 1.78, 42.99], [-12.48, 4.24, 42.99], [-10.1, 3.96, 41.66], [-13.49, 2.07, 41.66], [-11.79, 0.61, 41.39], [-15.0, 1.41, 40.4], [-10.28, 1.26, 40.12], [-13.31, 4.76, 40.12], [-13.22, 3.8, 38.8], [-10.37, 2.22, 38.8], [-11.79, 3.01, 38.8], [-14.31, 2.58, 38.8], [-9.28, 3.44, 38.8], [-13.3, 4.76, 37.47], [-10.29, 1.26, 37.47], [-14.97, 1.4, 37.21], [-11.78, 0.58, 36.21], [-13.49, 2.06, 35.89], [-10.13, 3.92, 35.93], [-10.06, 3.0, 34.58], [-13.55, 2.96, 34.53], [-15.0, 3.66, 34.28], [-11.07, 1.71, 34.59], [-12.55, 4.26, 34.6], [-10.3, 3.93, 33.26], [-13.28, 2.03, 33.21], [-11.82, 0.54, 33.04], [-5.38, 3.81, 52.69], [-6.79, 0.49, 52.77], [-3.97, 2.33, 52.76], [-3.57, 1.43, 51.48], [-7.19, 1.39, 51.48], [-8.59, 2.21, 51.64], [-4.6, 0.14, 51.27], [-6.16, 2.68, 51.27], [-3.62, 2.35, 50.11], [-7.15, 0.47, 50.11], [-5.38, 3.81, 49.7], [-8.59, 4.61, 48.79], [-3.87, 4.45, 48.48], [-6.9, 3.17, 48.48], [-6.8, 2.2, 47.17], [-3.96, 0.62, 47.17], [-5.38, 1.41, 47.17], [-7.9, 0.98, 47.17], [-2.87, 1.84, 47.17], [-6.89, 3.16, 45.85], [-3.87, 4.47, 45.85], [-8.59, 4.61, 45.58], [-5.38, 3.81, 44.58], [-7.08, 0.46, 44.31], [-3.69, 2.36, 44.31], [-3.6, 1.4, 42.99], [-7.17, 1.42, 42.99], [-8.59, 2.21, 42.99], [-4.69, 0.18, 42.99], [-6.07, 2.64, 42.99], [-3.69, 2.35, 41.66], [-7.08, 0.46, 41.66], [-5.38, 3.81, 41.39], [-8.59, 4.61, 40.4], [-3.87, 4.47, 40.12], [-6.89, 3.16, 40.12], [-6.8, 2.2, 38.8], [-3.96, 0.62, 38.8], [-5.38, 1.41, 38.8], [-7.9, 0.98, 38.8], [-2.87, 1.84, 38.8], [-6.9, 3.18, 37.49], [-3.86, 4.46, 37.49], [-8.6, 4.6, 37.21], [-5.37, 3.82, 36.23], [-7.18, 0.49, 35.94], [-3.64, 2.38, 35.86], [-3.62, 1.42, 34.52], [-7.22, 1.42, 34.6], [-8.6, 2.29, 34.42], [-4.68, 0.17, 34.68], [-6.15, 2.65, 34.73], [-3.97, 2.29, 33.19], [-7.05, 0.44, 33.32], [-5.58, 3.79, 33.13]], "largest_force_eV_per_A": 0.046}, "notes_on_the_results": {"warnings": ["Ca₃SnO's bare levels, and so the dipole, are those of its partly filled plane, and may be far from a real surface's. So may the line-up, where the crystals hardly bond.", "r²SCAN all but closes Ca₃SnO's gap, so its edges are less sure.", "The joined cell has rearranged, moving an atom of Ca in Ca₃SnO by 1.5 Å, and another search could end elsewhere.", "The crystals have begun to react or mix, and the values include that. These atoms have lost at least half of their shortest bonds to their own crystal, and are bonded to the other: 1 Ca of Ca₃SnO (from O to O)."]}, "run_times": ["structure search with the learned potential PET-MAD and D3 (265 atoms): 789 s on 16 vCPUs (Intel Xeon).", "r²SCAN+rVV10 potentials and edges of a bulk crystal in our DFT code, 2 runs (5 to 11 atoms): 4 to 5 s each on 16 vCPUs (AMD EPYC).", "HSE06 band edges of a bulk crystal in our DFT code, 2 runs (5 to 11 atoms): 7 to 8 s each on 16 vCPUs (AMD EPYC).", "r²SCAN+rVV10 relaxation of a slab in our DFT code (265 atoms): 716 s on 60 vCPUs (Intel Xeon).", "r²SCAN+rVV10 single point of a slab in our DFT code (265 atoms): 356 s on 60 vCPUs (Intel Xeon).", "r²SCAN+rVV10 relaxation of a slab in our DFT code, 2 runs (100 to 165 atoms): 122 to 178 s each on 16 vCPUs (AMD EPYC, Intel Xeon).", "r²SCAN+rVV10 single point of a slab in our DFT code, 2 runs (100 to 165 atoms): 98 to 175 s each on 16 vCPUs (AMD EPYC, Intel Xeon)."]}